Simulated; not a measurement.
{"series": "The cleavage of bcc crystals on (1 0 0), with Si on their sites, 1 in 4 cells", "what_changes": "the crystal", "about": "These values are gathered from the members' own records, and the series may have further members that aren't given here. A pair of members is compared in the methods that have both. The methods disagree on it if two put it in opposite orders, each by more than any stated margin, and it's otherwise too close to tell if one is within that margin. Signs are counted likewise. A percentage is null where the mean size is within the margin. Agreement between methods doesn't show that they're right.", "quantities": [{"quantity": "the change in the relaxed work of separation, in eV for each guest", "methods_and_checks": [{"for": ["Fe"], "about": "The work of separation is the energy to part the crystal at a cut, per unit area, and so is the sum of the two new faces' energies. The rigid one moves the two sides apart with no atom relaxed, and the traction is its slope with the opening. The relaxed work's change for each guest is the guest's energy on the new face less that in the crystal, which is the segregation energy in Rice and Wang's theory of embrittlement. A negative one weakens the crystal. The number of guests is fixed, as in a fast fracture, and every cell is neutral. PBEsol relaxed a member in VASP 6.6.1 (a patched build), and any other functional is a single point on its structures, strained to its own lattice but for HSE06 and r²SCAN+rVV10. On the cases calculated so far, the main method missed its check against published measurements, most of them taken from abstracts or at second hand: against solutes' measured enthalpies of segregation to elements' surfaces, the sign was right in 63 of 69. The size was off by 85% (0.33 eV) at the median of 30, and typically 1.7 times the measured one, and the order was right in 87% of the pairs whose measurements differ by over 30%."}, {"for": ["Mo"], "about": "The work of separation is the energy to part the crystal at a cut, per unit area, and so is the sum of the two new faces' energies. The rigid one moves the two sides apart with no atom relaxed, and the traction is its slope with the opening. The relaxed work's change for each guest is the guest's energy on the new face less that in the crystal, which is the segregation energy in Rice and Wang's theory of embrittlement. A negative one weakens the crystal. The number of guests is fixed, as in a fast fracture, and every cell is neutral. r²SCAN relaxed a member in VASP 6.6.1 (a patched build), and any other functional is a single point on its structures, strained to its own lattice but for HSE06 and r²SCAN+rVV10. On the cases calculated so far, the main method missed its check against published measurements, most of them taken from abstracts or at second hand: against solutes' measured enthalpies of segregation to elements' surfaces, the sign was right in 63 of 69. The size was off by 85% (0.33 eV) at the median of 30, and typically 1.7 times the measured one, and the order was right in 87% of the pairs whose measurements differ by over 30%."}], "members": [{"member": "Fe", "note": "r²SCAN+rVV10 gave no result for the clean crystal. Its run crashed, or ran out of time or memory.", "PBEsol": -0.61, "r2SCAN": -0.18, "RPBE": -0.41}, {"member": "Mo", "note": "From either of two starts, a single point for PBEsol's value kept under half the moments of the state that it repeats, so it may be another magnetic state's. From either of two starts, a single point for RPBE's value kept under half the moments of the state that it repeats, so it may be another magnetic state's. r²SCAN gave the host's atoms at the faces moments of up to 0.74 μB, though the crystal isn't a magnet. It tends to overstate metals' magnetism.", "r2SCAN": -1.33, "PBEsol": -1.27, "RPBE": -1.23, "r2SCAN+rVV10": -1.38}], "agreement": {"margin": 0.03, "all methods": {"on_each_member's_sign": {"agree": 2, "disagree": 0}, "on_each_pair's_order": {"agree": 1, "disagree": 0}}, "r2SCAN against PBEsol": {"on_each_member's_sign": {"agree": 2, "disagree": 0}, "on_each_pair's_order": {"agree": 1, "disagree": 0}, "mean_difference": 0.185, "mean_absolute_difference_as_percent_of_the_mean_size": 26.1, "mean_absolute_difference_in_changes_between_members_as_percent_of_their_mean_size": 74.2}, "RPBE against PBEsol": {"on_each_member's_sign": {"agree": 2, "disagree": 0}, "on_each_pair's_order": {"agree": 1, "disagree": 0}, "mean_difference": 0.12, "mean_absolute_difference_as_percent_of_the_mean_size": 12.8, "mean_absolute_difference_in_changes_between_members_as_percent_of_their_mean_size": 24.2}}}, {"quantity": "the change in the peak of the rigid traction, in per cent", "methods_and_checks": [{"for": ["Fe"], "about": "The work of separation is the energy to part the crystal at a cut, per unit area, and so is the sum of the two new faces' energies. The rigid one moves the two sides apart with no atom relaxed, and the traction is its slope with the opening. The relaxed work's change for each guest is the guest's energy on the new face less that in the crystal, which is the segregation energy in Rice and Wang's theory of embrittlement. A negative one weakens the crystal. The number of guests is fixed, as in a fast fracture, and every cell is neutral. PBEsol relaxed a member in VASP 6.6.1 (a patched build), and any other functional is a single point on its structures, strained to its own lattice but for HSE06 and r²SCAN+rVV10. On the cases calculated so far, the main method missed its check against published measurements, most of them taken from abstracts or at second hand: against solutes' measured enthalpies of segregation to elements' surfaces, the sign was right in 63 of 69. The size was off by 85% (0.33 eV) at the median of 30, and typically 1.7 times the measured one, and the order was right in 87% of the pairs whose measurements differ by over 30%."}, {"for": ["Mo"], "about": "The work of separation is the energy to part the crystal at a cut, per unit area, and so is the sum of the two new faces' energies. The rigid one moves the two sides apart with no atom relaxed, and the traction is its slope with the opening. The relaxed work's change for each guest is the guest's energy on the new face less that in the crystal, which is the segregation energy in Rice and Wang's theory of embrittlement. A negative one weakens the crystal. The number of guests is fixed, as in a fast fracture, and every cell is neutral. r²SCAN relaxed a member in VASP 6.6.1 (a patched build), and any other functional is a single point on its structures, strained to its own lattice but for HSE06 and r²SCAN+rVV10. On the cases calculated so far, the main method missed its check against published measurements, most of them taken from abstracts or at second hand: against solutes' measured enthalpies of segregation to elements' surfaces, the sign was right in 63 of 69. The size was off by 85% (0.33 eV) at the median of 30, and typically 1.7 times the measured one, and the order was right in 87% of the pairs whose measurements differ by over 30%."}], "members": [{"member": "Fe", "note": "r²SCAN+rVV10 gave no result for the clean crystal. Its run crashed, or ran out of time or memory.", "PBEsol": -4.5, "r2SCAN": -2.5, "RPBE": -2.0}, {"member": "Mo", "note": "From either of two starts, a single point for PBEsol's value kept under half the moments of the state that it repeats, so it may be another magnetic state's. From either of two starts, a single point for RPBE's value kept under half the moments of the state that it repeats, so it may be another magnetic state's. r²SCAN gave the host's atoms at the faces moments of up to 0.74 μB, though the crystal isn't a magnet. It tends to overstate metals' magnetism.", "r2SCAN": -4.5, "PBEsol": -2.9, "RPBE": -3.5, "r2SCAN+rVV10": -4.5}], "agreement": {"margin": 1.0, "all methods": {"on_each_member's_sign": {"agree": 2, "disagree": 0}, "on_each_pair's_order": {"agree": 0, "disagree": 1}}, "r2SCAN against PBEsol": {"on_each_member's_sign": {"agree": 2, "disagree": 0}, "on_each_pair's_order": {"agree": 0, "disagree": 1}, "mean_difference": 0.2, "mean_absolute_difference_as_percent_of_the_mean_size": 48.6, "mean_absolute_difference_in_changes_between_members_as_percent_of_their_mean_size": 225.0}, "RPBE against PBEsol": {"on_each_member's_sign": {"agree": 2, "disagree": 0}, "on_each_pair's_order": {"agree": 0, "disagree": 1}, "mean_difference": 0.95, "mean_absolute_difference_as_percent_of_the_mean_size": 41.9, "mean_absolute_difference_in_changes_between_members_as_percent_of_their_mean_size": 193.8}}}]}